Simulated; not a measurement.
{"formula": "CuPCl", "space_group": "R-3m", "property": "band gap", "method": {"name": "HSE06, without phonons or spin–orbit coupling, but for the values that name the coupling", "program": "dft", "known_error": "In our tests on 80 compounds of Cu or Ag, HSE06 missed the measured gap by 0.35 eV on average, and was usually too narrow."}, "notes": ["HSE06's band edges were sought on its k-mesh, at points where the ground state's bands lie at or near their edges, and where its own levels pointed to a narrower gap. So a place that symmetry doesn't fix is usually taken from those bands, and is only rough.", "Coordinates of k are in the reciprocal axes of the conventional cell."], "values": {"band_gap_eV": 0.78, "gap_type": "indirect", "valence_top_at": "near k = (0.07, 0.07, 1.5)", "conduction_bottom_at": "zone-boundary point k = (0.5, 0, 0.5)", "least_direct_gap_eV": 1.45, "least_direct_gap_at": "near k = (0, 0.26, 1.01)", "band_gap_with_spin_orbit_eV": 0.78}, "structure": {"cell": {"a": 3.449, "c": 32.422}, "sites": [["Cu", "6c", 0, 0, 0.0832], ["P", "6c", 0, 0, 0.1484], ["Cl", "6c", 0, 0, 0.3805]], "relaxed_in": "r²SCAN+rVV10", "starting_structure": "a guess, made by putting other elements into another crystal's structure, and relaxing or resizing it with learned potentials"}, "ground_state": {"method": "r²SCAN+rVV10", "program": "dft", "energy_above_hull_meV_per_atom": 0, "band_gap_eV": 0.21, "magnetic_order": "none"}, "notes_on_the_results": {"notes": ["Spin–orbit coupling doesn't change the gap in r²SCAN on this structure, and so is taken not to change HSE06's.", "The remaining notes are on the crystal's structure and ground state.", "The crystal's relaxation began in space group C2/m with 6 atoms in the primitive cell, and ended within 0.03 Å of the higher symmetry of space group R-3m."]}, "run_times": {"this_property": ["HSE06 single point with band energies (6 atoms, 128 k-points, bands at 4 k-points): 17 s on 16 vCPUs (Intel Xeon).", "HSE06 single point (6 atoms, 128 k-points): 32 s on 16 vCPUs (Intel Xeon).", "r²SCAN single point, 2 runs (6 atoms): 5 s (98 k-points) and 18 s (363 k-points) on 4 vCPUs (Intel Xeon).", "r²SCAN single point with band energies (6 atoms, 225 k-points, bands at 284 k-points): 17 s on 16 vCPUs (Intel Xeon).", "r²SCAN single point with band energies, 2 runs (6 atoms, 225 k-points): 14 s (bands at 26 k-points) and 16 s (bands at 61 k-points) on 4 vCPUs (Intel Xeon).", "r²SCAN+SOC single point with band energies (6 atoms, 128 k-points, with a search for the band edges over many further k-points): 11 s on 16 vCPUs (Intel Xeon).", "Together these used 24 vCPU-minutes.", "Of these, the runs added for a study of the band edges with spin–orbit coupling (methods run: r²SCAN, r²SCAN+SOC) used 11 vCPU-minutes.", "A calculation may also rest on runs that weren't added for it."]}}